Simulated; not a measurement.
{"property": "binding of a point defect to a dislocation", "host": "Mo", "host_structure": "bcc", "dislocation": "1/2⟨111⟩ edge dislocation", "burgers_vector": "1/2⟨111⟩, 2.71 Å long", "line": "⟨112⟩", "glide_plane": "{110}", "defect": "interstitial O", "series": ["Interstitials at the 1/2⟨111⟩ edge dislocation in Mo, by defect", "Interstitial O at the dislocations of Mo, by dislocation", "Interstitial O at the 1/2⟨111⟩ edge dislocation in bcc elements, by host"], "definition": "The defect's energy in the perfect crystal less that at its best place found at the core, each over the same cell without it, so that a positive value means attraction. The defect is defined by the atoms added and removed, and may take any shape.", "cell": "A periodic cell of 609 atoms, 7.7 Å long along the line, has two straight dislocations of opposite sign. Each lies 24 Å from the nearest other, and the cell was strained to cancel its mean normal stresses across the line, which leaves shear stresses of up to 0.1 GPa. One dislocation takes the defect.", "method": "Plane-wave PAW DFT in our DFT code, at 0 K, with no vibrations or spin–orbit coupling. Every run has a cutoff of 330 eV (the middle of its fade, and below the program's default for many elements) and Gaussian smearing of 0.25 eV. PBEsol relaxed the structures, at its own lattice. The values in r²SCAN and RPBE are single points on those, scaled to each one's own volume. Each supercell's energy follows our DFT code's search for lower electronic states, magnetic ones included. The reference is a perfect supercell of 216 atoms with the same length along the line. Forces are under 0.02 eV/Å, with the atoms over 11 Å across the line from the defect held, on a 1×1×2 k-mesh that is shifted by a quarter step. Half-shifted meshes of 2×2×8 and 3×3×8 in the two cells, run from the same moments with no new search, change PBEsol's binding by +0.05 eV, which is added to each method's value. They also decide between places within 0.08 eV.", "search": "At the core the learned potential PET-MAD made 88 relaxations, from unlike hollows and other places and from random leaps. DFT relaxed 4 structures: the lowest of those. The perfect crystal was searched likewise, with 2 in DFT.", "known_errors": "This kind of calculation narrowly missed its check against measurements. r²SCAN gave 9 of 13 bindings within a factor of 1.5 (median error 18%), while H in Al, N in Fe, O in Ta and Ag in Al were 36 to 70% too weak. Differences between like cases had 13 of 16 signs right, but a median error of 53%, where 50% was allowed. That covers only the hosts Al, Fe, Ni, Cu, Ag, Ta and W. In a test with embedded-atom potentials, this cell bound a vacancy 6% more strongly in W and 2% more strongly in Fe than a cell over twice as wide. In 5 DFT repeats, a line at least half as long again changed the binding by 0.015 eV (3%) on average. In 11 random cases, a search twice as wide and from another seed changed none by over 0.03 eV (3%). On nine bindings in Al, Cu, Mo and W, eight of them in smaller cells, r²SCAN in VASP differed by 0.012 eV (2%) on average, and by at most 0.035 eV (9%). On 27 in Al, Nb and Ta it differed by 0.029 eV (4%) on average, and most for Fe, whose moments differed too: by 0.12 eV (14%) in Ta, and by 0.23 eV in Nb, where our DFT code found no binding. In 58 tests of r²SCAN, PBEsol and RPBE on small cells, these settings gave forces within 0.5% of those at 600 eV with the default cores.", "binding_energy_eV": {"PBEsol": 2.2, "r²SCAN": 2.23, "RPBE": 2.11}, "agreement": "All find attraction. They span 0.12 eV, or 6% of their mean size.", "by_place": {"about": "PBEsol's binding at each unlike place that it relaxed, on the relaxations' mesh, plus the finer meshes' change of the best place's binding. So the other rows can be 0.1 eV off.", "columns": ["x from the core's middle (Å)", "y", "the clean site's volume (% over the crystal's)", "nearest atoms", "binding (eV)"], "rows": [[0.8, 1.6, 6.5, "5 Mo at 2.05–2.26 Å", 2.2], [-0.1, 2.3, 10.0, "5 Mo at 2.04–2.33 Å", 2.2], [0.8, 1.1, 6.7, "5 Mo at 2.05–2.28 Å", 2.08], [-0.1, 2.8, 9.9, "5 Mo at 2.01–2.24 Å", 1.95]]}, "structures_in_PBEsol": {"about": "Of the main states. Atoms are given in Å from the guest, with z along the line, and at the core y normal to {110}. The crystal's nearest neighbours are 2.71 Å apart. An interstitial's clean site is the six nearest atoms of the clean cell. A Löwdin charge depends on its basis, and suits only a comparison of the two places.", "clean_core": {"atoms_unlike_the_crystal's_by_common_neighbour_analysis_in_7.67_ang_of_line": {"other": 12}}, "at_the_core": {"ang_from_the_core's_middle": 1.8, "side": "away from the extra half-plane (stretched)", "clean_site's_Voronoi_volume_percent_over_the_crystal's": 6.5, "nearest_atoms": "5 Mo at 2.05–2.26 Å", "host_atoms_that_moved_over_0.3_bonds": 0, "Lowdin_charge_e": -0.6, "moment_added_to_the_cell_muB": 0.0, "atoms": ["O 0.00 0.00 0.00", "Mo 0.94 0.14 -1.81", "Mo 1.81 0.18 0.98", "Mo -1.91 0.05 0.93", "Mo -0.49 2.14 -0.37", "Mo 0.65 -2.15 -0.30", "Mo -1.80 -2.31 -0.36", "Mo 0.51 2.27 2.23", "Mo -2.82 0.12 -1.69", "Mo -0.96 -2.26 2.22", "Mo 2.51 2.36 -0.36", "Mo 1.50 -2.16 2.26", "Mo -0.27 0.13 3.48", "Mo -0.17 -2.25 -2.87", "Mo 3.17 -2.02 -0.35", "Mo -1.46 2.18 -2.89", "Mo -2.45 2.23 2.21", "Mo 3.70 0.28 -1.63", "Mo 1.54 2.33 -2.94"]}, "in_the_perfect_crystal": {"nearest_atoms": "5 Mo at 1.94–2.21 Å", "host_atoms_that_moved_over_0.3_bonds": 0, "Lowdin_charge_e": -0.55, "moment_added_to_the_cell_muB": 0.0, "atoms": ["O 0.00 0.00 0.00", "Mo 0.89 -1.48 0.88", "Mo -1.32 1.22 -0.72", "Mo 1.68 1.03 -0.59", "Mo -0.17 -1.21 -1.84", "Mo -0.17 1.00 1.97", "Mo -2.03 -1.24 0.71", "Mo 2.56 -1.24 -1.83", "Mo 0.72 3.24 0.69", "Mo 2.55 0.98 2.01", "Mo 0.71 1.02 -3.16", "Mo -2.91 1.01 1.95", "Mo -1.08 -3.44 -0.55", "Mo -2.90 -1.20 -1.86", "Mo -1.07 -1.23 3.28", "Mo 3.47 -1.23 0.72", "Mo -0.18 3.25 -1.88", "Mo 1.65 -3.48 -0.55", "Mo -2.02 3.26 0.69", "Mo -2.02 1.02 -3.18", "Mo 1.65 -1.24 3.32", "Mo -3.86 1.02 -0.60", "Mo -0.18 -3.49 2.03"]}}, "run_times": ["PBEsol relaxation of the host alone in the dipole's cell, with a search for lower electronic states, in our DFT code (609 atoms): 185 s on one H200.", "a search of a defect's sites and shapes, with the learned potential PET-MAD, 2 runs (216 to 609 atoms): 191 to 442 s each on 16 vCPUs (AMD EPYC).", "PBEsol relaxation of the defect in the dipole's cell, with a search for lower electronic states, in our DFT code, 4 runs (610 atoms): 174 to 186 s each on one H200.", "PBEsol single point of the host alone in the dipole's cell, on a finer mesh, in our DFT code (609 atoms): 98 s on one H100.", "PBEsol single point of the defect in the dipole's cell, on a finer mesh, in our DFT code, 2 runs (610 atoms): 103 to 104 s each on one H200.", "r²SCAN single point of the defect in the dipole's cell, with a search for lower electronic states, in our DFT code (610 atoms): 333 s on one H200.", "r²SCAN single point of the host alone in the dipole's cell, with a search for lower electronic states, in our DFT code (609 atoms): 339 s on one H100.", "RPBE single point of the defect in the dipole's cell, with a search for lower electronic states, in our DFT code (610 atoms): 145 s on one H200.", "RPBE single point of the host alone in the dipole's cell, with a search for lower electronic states, in our DFT code (609 atoms): 151 s on one H200.", "PBEsol relaxation of the host alone in the perfect supercell, with a search for lower electronic states, in our DFT code (216 atoms): 730 s on 16 vCPUs (AMD EPYC).", "PBEsol relaxation of the defect in the perfect supercell, with a search for lower electronic states, in our DFT code, 2 runs (217 atoms): 775 to 938 s each on 16 vCPUs (AMD EPYC).", "PBEsol single point of the host alone in the perfect supercell, on a finer mesh, in our DFT code (216 atoms): 25 s on one H200.", "PBEsol single point of the defect in the perfect supercell, on a finer mesh, in our DFT code, 2 runs (217 atoms): 27 to 28 s each on one H200.", "r²SCAN single point of the defect in the perfect supercell, with a search for lower electronic states, in our DFT code (217 atoms): 1,253 s on 16 vCPUs (AMD EPYC).", "r²SCAN single point of the host alone in the perfect supercell, with a search for lower electronic states, in our DFT code (216 atoms): 1,361 s on 16 vCPUs (AMD EPYC).", "RPBE single point of the defect in the perfect supercell, with a search for lower electronic states, in our DFT code (217 atoms): 861 s on 16 vCPUs (AMD EPYC).", "RPBE single point of the host alone in the perfect supercell, with a search for lower electronic states, in our DFT code (216 atoms): 723 s on 16 vCPUs (AMD EPYC)."]}